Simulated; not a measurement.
{"series": "On surfaces of AlF₃, a metal atom takes 1 PEt₃", "what_changes": "the face or the site", "about": "These values are gathered from the members' own records, and the series may have further members that aren't given here. A pair of members is compared in the methods that have both. The methods disagree on it if two put it in opposite orders, each by more than any stated margin, and it's otherwise too close to tell if one is within that margin. Signs are counted likewise. A percentage is null where the mean size is within the margin. Agreement between methods doesn't show that they're right.", "quantities": [{"quantity": "the energy to take up the last ligand, in eV", "methods_and_checks": ["A model of a step in thermal atomic layer etching. Materials and reagents are varied systematically, so this pair needn't be a known or workable etch. Each value is the energy of its equation's right side less the left, so a large positive one is a very unfavourable step. What isn't in square brackets is a gas. Each gas is the one written molecule, though some would condense or form dimers, as those of Al and Ga do strongly. Plane-wave PAW DFT, with no zero-point terms. Learned potentials proposed the structures, r²SCAN+rVV10 converged them, and any other method is a single point on those. RPBE has no dispersion term, so can put a state that dispersion binds, as it does a large adsorbed molecule, far too high. This sort of step hasn't been checked against measurements on surfaces. With two or more ligands on the atom, one search alone can miss a far lower form. "], "members": [{"member": "α-AlF₃(01-12) at its fivefold site", "note": "[surface] + PEt₃ → [Al with 1 PEt₃]. PEt₃ is triethylphosphine.", "r²SCAN+rVV10": -2.08, "HSE06-D3(BJ)": -2.02, "rev-vdW-DF2": -1.79, "RPBE": -0.54, "ωB97M-V": -2.0}, {"member": "α-AlF₃(01-12) at its sixfold site", "note": "[surface] + PEt₃ → [Al with 1 PEt₃]. With 1 PEt₃, 1 of the surface's own F has gone to a new site, and that state's energy includes this, on which the methods can differ much. PEt₃ is triethylphosphine. By a learned potential, the surface with 1 PEt₃ on its Al atom is metastable by about 0.3 eV.", "r²SCAN+rVV10": -2.01, "HSE06-D3(BJ)": -1.95, "rev-vdW-DF2": -1.72, "RPBE": -0.35, "ωB97M-V": -1.92}, {"member": "α-AlF₃(01-12) with one added AlF₃ unit", "note": "[surface] + PEt₃ → [Al with 1 PEt₃]. PEt₃ is triethylphosphine. By a learned potential, the surface with 1 PEt₃ on its Al atom is metastable by about 0.5 eV.", "r²SCAN+rVV10": -1.38, "HSE06-D3(BJ)": -1.44, "rev-vdW-DF2": -1.35, "RPBE": -0.71, "ωB97M-V": -1.3}], "agreement": {"margin": 0.03, "all methods but RPBE": {"on_each_member's_sign": {"agree": 3, "disagree": 0}, "on_each_pair's_order": {"agree": 3, "disagree": 0}}, "all methods": {"on_each_member's_sign": {"agree": 3, "disagree": 0}, "on_each_pair's_order": {"agree": 1, "disagree": 2}}, "HSE06-D3(BJ) against r²SCAN+rVV10": {"on_each_member's_sign": {"agree": 3, "disagree": 0}, "on_each_pair's_order": {"agree": 3, "disagree": 0}, "mean_difference": 0.02, "mean_absolute_difference_as_percent_of_the_mean_size": 3.3, "mean_absolute_difference_in_changes_between_members_as_percent_of_their_mean_size": 17.1}, "rev-vdW-DF2 against r²SCAN+rVV10": {"on_each_member's_sign": {"agree": 3, "disagree": 0}, "on_each_pair's_order": {"agree": 3, "disagree": 0}, "mean_difference": 0.203, "mean_absolute_difference_as_percent_of_the_mean_size": 11.2, "mean_absolute_difference_in_changes_between_members_as_percent_of_their_mean_size": 37.1}, "ωB97M-V against r²SCAN+rVV10": {"on_each_member's_sign": {"agree": 3, "disagree": 0}, "on_each_pair's_order": {"agree": 3, "disagree": 0}, "mean_difference": 0.0833, "mean_absolute_difference_as_percent_of_the_mean_size": 4.6, "mean_absolute_difference_in_changes_between_members_as_percent_of_their_mean_size": 1.4}, "RPBE against r²SCAN+rVV10": {"on_each_member's_sign": {"agree": 3, "disagree": 0}, "on_each_pair's_order": {"agree": 1, "disagree": 2}, "mean_difference": 1.29, "mean_absolute_difference_as_percent_of_the_mean_size": 70.7, "mean_absolute_difference_in_changes_between_members_as_percent_of_their_mean_size": 141.4}}}, {"quantity": "the energy for the atom to leave with its ligands, in eV", "methods_and_checks": ["A model of a step in thermal atomic layer etching. Materials and reagents are varied systematically, so this pair needn't be a known or workable etch. Each value is the energy of its equation's right side less the left, so a large positive one is a very unfavourable step. What isn't in square brackets is a gas. Each gas is the one written molecule, though some would condense or form dimers, as those of Al and Ga do strongly. Plane-wave PAW DFT, with no zero-point terms. Learned potentials proposed the structures, r²SCAN+rVV10 converged them, and any other method is a single point on those. RPBE has no dispersion term, so can put a state that dispersion binds, as it does a large adsorbed molecule, far too high. This sort of step hasn't been checked against measurements on surfaces. With two or more ligands on the atom, one search alone can miss a far lower form. "], "members": [{"member": "α-AlF₃(01-12) at its fivefold site", "note": "[Al with 1 PEt₃] → [vacancy] + AlF₃(PEt₃). In r²SCAN+rVV10 the vacancy can heal by 0.7 eV.", "r²SCAN+rVV10": 5.98, "HSE06-D3(BJ)": 5.47, "rev-vdW-DF2": 4.94, "RPBE": 2.42, "ωB97M-V": 5.81}, {"member": "α-AlF₃(01-12) at its sixfold site", "note": "[Al with 1 PEt₃] → [vacancy] + AlF₃(PEt₃). With 1 PEt₃, 1 of the surface's own F has gone to a new site, and that state's energy includes this, on which the methods can differ much. By a learned potential, the surface with 1 PEt₃ on its Al atom is metastable by about 0.3 eV. In r²SCAN+rVV10 the vacancy can heal by 0.8 eV.", "r²SCAN+rVV10": 5.98, "HSE06-D3(BJ)": 5.47, "rev-vdW-DF2": 4.93, "RPBE": 2.31, "ωB97M-V": 5.8}, {"member": "α-AlF₃(01-12) with one added AlF₃ unit", "note": "[Al with 1 PEt₃] → [vacancy] + AlF₃(PEt₃). By a learned potential, the surface with 1 PEt₃ on its Al atom is metastable by about 0.5 eV.", "r²SCAN+rVV10": 3.1, "HSE06-D3(BJ)": 2.85, "rev-vdW-DF2": 2.6, "RPBE": 1.17, "ωB97M-V": 2.97}], "agreement": {"margin": 0.03, "all methods but RPBE": {"on_each_member's_sign": {"agree": 3, "disagree": 0}, "on_each_pair's_order": {"agree": 2, "disagree": 0, "too_close_to_tell": 1}}, "all methods": {"on_each_member's_sign": {"agree": 3, "disagree": 0}, "on_each_pair's_order": {"agree": 2, "disagree": 0, "too_close_to_tell": 1}}, "HSE06-D3(BJ) against r²SCAN+rVV10": {"on_each_member's_sign": {"agree": 3, "disagree": 0}, "on_each_pair's_order": {"agree": 2, "disagree": 0, "too_close_to_tell": 1}, "mean_difference": -0.423, "mean_absolute_difference_as_percent_of_the_mean_size": 8.4, "mean_absolute_difference_in_changes_between_members_as_percent_of_their_mean_size": 9.0}, "rev-vdW-DF2 against r²SCAN+rVV10": {"on_each_member's_sign": {"agree": 3, "disagree": 0}, "on_each_pair's_order": {"agree": 2, "disagree": 0, "too_close_to_tell": 1}, "mean_difference": -0.863, "mean_absolute_difference_as_percent_of_the_mean_size": 17.2, "mean_absolute_difference_in_changes_between_members_as_percent_of_their_mean_size": 19.1}, "ωB97M-V against r²SCAN+rVV10": {"on_each_member's_sign": {"agree": 3, "disagree": 0}, "on_each_pair's_order": {"agree": 2, "disagree": 0, "too_close_to_tell": 1}, "mean_difference": -0.16, "mean_absolute_difference_as_percent_of_the_mean_size": 3.2, "mean_absolute_difference_in_changes_between_members_as_percent_of_their_mean_size": 1.7}, "RPBE against r²SCAN+rVV10": {"on_each_member's_sign": {"agree": 3, "disagree": 0}, "on_each_pair's_order": {"agree": 2, "disagree": 0, "too_close_to_tell": 1}, "mean_difference": -3.05, "mean_absolute_difference_as_percent_of_the_mean_size": 60.8, "mean_absolute_difference_in_changes_between_members_as_percent_of_their_mean_size": 60.4}}}, {"quantity": "the energy of the whole removal from this site, in eV", "methods_and_checks": ["A model of a step in thermal atomic layer etching. Materials and reagents are varied systematically, so this pair needn't be a known or workable etch. Each value is the energy of its equation's right side less the left, so a large positive one is a very unfavourable step. What isn't in square brackets is a gas. Each gas is the one written molecule, though some would condense or form dimers, as those of Al and Ga do strongly. Plane-wave PAW DFT, with no zero-point terms. Learned potentials proposed the structures, r²SCAN+rVV10 converged them, and any other method is a single point on those. RPBE has no dispersion term, so can put a state that dispersion binds, as it does a large adsorbed molecule, far too high. This sort of step hasn't been checked against measurements on surfaces. With two or more ligands on the atom, one search alone can miss a far lower form. "], "members": [{"member": "α-AlF₃(01-12) at its fivefold site", "note": "[surface] + PEt₃ → [vacancy] + AlF₃(PEt₃). In r²SCAN+rVV10 the vacancy can heal by 0.7 eV.", "r²SCAN+rVV10": 3.9, "HSE06-D3(BJ)": 3.45, "rev-vdW-DF2": 3.15, "RPBE": 1.88, "ωB97M-V": 3.82}, {"member": "α-AlF₃(01-12) at its sixfold site", "note": "[surface] + PEt₃ → [vacancy] + AlF₃(PEt₃). In r²SCAN+rVV10 the vacancy can heal by 0.8 eV.", "r²SCAN+rVV10": 3.97, "HSE06-D3(BJ)": 3.52, "rev-vdW-DF2": 3.21, "RPBE": 1.96, "ωB97M-V": 3.88}, {"member": "α-AlF₃(01-12) with one added AlF₃ unit", "note": "[surface] + PEt₃ → [vacancy] + AlF₃(PEt₃).", "r²SCAN+rVV10": 1.72, "HSE06-D3(BJ)": 1.41, "rev-vdW-DF2": 1.25, "RPBE": 0.46, "ωB97M-V": 1.67}], "agreement": {"margin": 0.03, "all methods but RPBE": {"on_each_member's_sign": {"agree": 3, "disagree": 0}, "on_each_pair's_order": {"agree": 3, "disagree": 0}}, "all methods": {"on_each_member's_sign": {"agree": 3, "disagree": 0}, "on_each_pair's_order": {"agree": 3, "disagree": 0}}, "HSE06-D3(BJ) against r²SCAN+rVV10": {"on_each_member's_sign": {"agree": 3, "disagree": 0}, "on_each_pair's_order": {"agree": 3, "disagree": 0}, "mean_difference": -0.403, "mean_absolute_difference_as_percent_of_the_mean_size": 12.6, "mean_absolute_difference_in_changes_between_members_as_percent_of_their_mean_size": 6.2}, "rev-vdW-DF2 against r²SCAN+rVV10": {"on_each_member's_sign": {"agree": 3, "disagree": 0}, "on_each_pair's_order": {"agree": 3, "disagree": 0}, "mean_difference": -0.66, "mean_absolute_difference_as_percent_of_the_mean_size": 20.6, "mean_absolute_difference_in_changes_between_members_as_percent_of_their_mean_size": 12.9}, "ωB97M-V against r²SCAN+rVV10": {"on_each_member's_sign": {"agree": 3, "disagree": 0}, "on_each_pair's_order": {"agree": 3, "disagree": 0}, "mean_difference": -0.0733, "mean_absolute_difference_as_percent_of_the_mean_size": 2.3, "mean_absolute_difference_in_changes_between_members_as_percent_of_their_mean_size": 1.8}, "RPBE against r²SCAN+rVV10": {"on_each_member's_sign": {"agree": 3, "disagree": 0}, "on_each_pair's_order": {"agree": 3, "disagree": 0}, "mean_difference": -1.76, "mean_absolute_difference_as_percent_of_the_mean_size": 55.2, "mean_absolute_difference_in_changes_between_members_as_percent_of_their_mean_size": 33.8}}}]}